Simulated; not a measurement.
{"formula": "Ca6AlN5", "space_group": "P6_3/mcm", "property": "lattice thermal conductivity", "of": {"temperature_K": 300}, "method": {"name": "harmonic phonons by finite displacements in r²SCAN", "program": "Our DFT code for the forces and phonopy 4.13 for the interpolation, with our own scripts for the force constants and sums", "known_error": "In our tests of r²SCAN, 11 of 136 crystals with a measured structure had an imaginary mode, and in 7 crystals whose lowest mode was at 20i to 73i cm⁻¹, VASP's lay within 9 cm⁻¹ of it."}, "structure": {"cell": {"a": 6.282, "c": 12.116}, "sites": [["Ca", "12k", 0.4132, 0, 0.1232], ["Al", "2a", 0, 0, 0.25], ["N", "4d", "1/3", "2/3", 0], ["N", "6g", 0.7118, 0, 0.25]], "relaxed_in": "r²SCAN", "starting_structure": "a guess, made by putting other elements into another crystal's structure, and relaxing or resizing it with learned potentials"}, "values": {"conductivity_W_per_m_K": null}, "ground_state": {"method": "r²SCAN", "program": "our DFT code", "energy_above_hull_meV_per_atom": 8, "magnetic_order": "none"}, "notes_on_the_results": {"notes": ["No conductivity was calculated, since the Boltzmann equation needs every phonon to be real.", "There are imaginary modes at 1 of the 4 wavevectors that were calculated. The lowest calculated mode is 15i cm⁻¹ at M. It has 78% of its kinetic energy on Ca and 22% on N. So the crystal would probably distort at 0 K, unless zero-point motion prevents it. Heat can make such a structure stable, which harmonic phonons can't show.", "The remaining notes are on the crystal's structure and ground state.", "At its size, the gap in r²SCAN is typically 20 to 40% too narrow, by our tests, and can be under half the real one."]}, "run_times": {"this_property": ["Our DFT code, r²SCAN single point, 38 runs: from 11 s (24 atoms, 192 k-points) to 2.1 min (48 atoms, 96 k-points) on 16 vCPUs (AMD EPYC), summing to 51 min.", "Our DFT code, r²SCAN DFPT permittivity and Born charges with their ground state (24 atoms, 75 k-points, further k-points of its own for the field's response): 37 s on 16 vCPUs (AMD EPYC).", "phonopy, phonon spectrum and thermal properties from given force constants (24 atoms): 4 s on 4 vCPUs (AMD EPYC).", "phonopy, phonon density of states from given force constants (24 atoms): 3 s on 4 vCPUs (AMD EPYC).", "Together these used 14 vCPU-hours."]}}